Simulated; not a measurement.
{"title": "Ordered monolayers of R–COOH (R = phenyl) on bare Cu(100)", "method": "Plane-wave PAW DFT in VASP 6.6.1, at 0 K with no vibrations. rev-vdW-DF2 relaxed the structures, and r²SCAN+rVV10, optB88-vdW and BEEF-vdW are single points on those. The three vdW-DFs use VASP's recommended PAW datasets at 500 eV, and r²SCAN+rVV10 harder ones at 600 eV. The single points have real-space projectors, a dipole correction and on a metal a finer mesh of k-points than the relaxations. Smearing is Gaussian, of 0.15 eV on a metal and otherwise 0.03, and energies are extrapolated to none. At each density, rigid molecules with extended chains were packed from random starts, the learned potential PET-MAD-S with D3 relaxed and varied the best of those, and DFT relaxed the lowest few. The free molecule is the lowest of up to four conformers, with its chain extended.", "known_errors": "This kind of calculation missed our marks against measured monolayers, each of which was compared at its measured density, or else at the one with the lowest energy per molecule. For 33 layers the change of work function was off by 0.5 to 0.6 eV (69 to 87%, by the functional), mostly too negative, which is about as poor as guessing one value. Only 8 of those were measured from a clean face, and there rev-vdW-DF2 was off by 0.4 eV (56%). The tilts of 22 were off by 23° (109%), mostly too large. The thicknesses of 13 were off by 18%, and the densities of 18 by 19%, both mostly too small. The energies are unchecked. A second, harder search of 55 random layers found a packing over 0.1 eV lower for 3 of them, by up to 0.3 eV (16%). It moved their changes of work function, which depend strongly on the packing, by about 0.14 eV (12%) on average, and by up to 1.6 eV. Finer k-points moved 16 layers' energies by at most 0.02 eV (0.3% on average). The layer is a perfect crystal with at most three molecules in its cell, on a flat face. So small a cell can space the heads unevenly, which overstates a layer's crowding. A real layer has disordered chains, domains and pinholes, and may rebuild the face, as thiolates do on Cu, Ag and Au by binding adatoms. The search started from the stated form of the head, with acidic protons free to move, so another form may be lower. No barrier to forming the layer, or to its falling apart, was calculated. The energies leave out the entropy that a gas loses on binding, and any solvent, so they don't by themselves say which density forms. ", "face": {"name": "bare Cu(100)", "made": "The slab was cut from the bulk crystal, with 4 atomic layers. The lowest 2 are held at the bulk's places. It keeps the lattice constants of r²SCAN+rVV10, and was relaxed again in each layer's own cell."}, "molecule": {"formula": "C₇H₆O₂", "smiles": "OC(=O)c1ccccc1", "R": "phenyl"}, "equation": "R–COOH → RCOO* + ½ H₂", "notation": "* marks what is on the face, and a negative energy is downhill from the clean face and the gas. A tilt is from the face's normal, and the thickness runs from the clean face's highest atom to each molecule's highest, both other than H, and is averaged over the cell's molecules. The change of work function is that of the vacuum level over the face, against that under the slab.", "layers": [{"molecules_per_nm²": 5.26, "area_per_molecule_Å²": 19.0, "molecules_in_the_cell": 2, "k_points": "8×6", "energy_of_the_equation_per_molecule_eV": {"rev-vdW-DF2": -1.23, "r²SCAN+rVV10": -1.56, "optB88-vdW": -1.49, "BEEF-vdW": -0.76}, "energy_per_area_in_rev-vdW-DF2_eV_per_nm²": -6.5, "change_of_work_function_eV": {"rev-vdW-DF2": -1.28, "r²SCAN+rVV10": -1.33, "optB88-vdW": -1.25, "BEEF-vdW": -1.12}, "work_function_of_the_clean_slab_eV": {"rev-vdW-DF2": 4.81, "r²SCAN+rVV10": 4.66, "optB88-vdW": 4.83, "BEEF-vdW": 4.74}, "tilt_of_each_tail_degrees": [14, 9], "thickness_Å": 6.7, "each_molecule's_bonds_to_the_face_Å": ["O–Cu 1.99, O–Cu 2.07, O–Cu 2.11", "O–Cu 1.97, O–Cu 1.98"], "packings_relaxed_with_the_potential": 78, "DFT's_other_packings_above_it_eV_per_molecule": [0.02, 0.02]}, {"molecules_per_nm²": 4.51, "area_per_molecule_Å²": 22.2, "molecules_in_the_cell": 2, "k_points": "5×7", "energy_of_the_equation_per_molecule_eV": {"rev-vdW-DF2": -1.25, "r²SCAN+rVV10": -1.56, "optB88-vdW": -1.49, "BEEF-vdW": -0.93}, "energy_per_area_in_rev-vdW-DF2_eV_per_nm²": -5.6, "change_of_work_function_eV": {"rev-vdW-DF2": -1.4, "r²SCAN+rVV10": -1.45, "optB88-vdW": -1.35, "BEEF-vdW": -1.24}, "work_function_of_the_clean_slab_eV": {"rev-vdW-DF2": 4.81, "r²SCAN+rVV10": 4.65, "optB88-vdW": 4.83, "BEEF-vdW": 4.73}, "tilt_of_each_tail_degrees": [1, 1], "thickness_Å": 6.7, "each_molecule's_bonds_to_the_face_Å": ["O–Cu 1.99, O–Cu 1.99", "O–Cu 2.10, O–Cu 2.11, O–Cu 2.14, O–Cu 2.15"], "packings_relaxed_with_the_potential": 79, "DFT's_other_packings_above_it_eV_per_molecule": [0.0, 0.01]}, {"molecules_per_nm²": 3.94, "area_per_molecule_Å²": 25.4, "molecules_in_the_cell": 2, "k_points": "8×4", "energy_of_the_equation_per_molecule_eV": {"rev-vdW-DF2": -1.25, "r²SCAN+rVV10": -1.56, "optB88-vdW": -1.49, "BEEF-vdW": -0.9}, "energy_per_area_in_rev-vdW-DF2_eV_per_nm²": -4.9, "change_of_work_function_eV": {"rev-vdW-DF2": -1.1, "r²SCAN+rVV10": -1.15, "optB88-vdW": -1.07, "BEEF-vdW": -0.94}, "work_function_of_the_clean_slab_eV": {"rev-vdW-DF2": 4.84, "r²SCAN+rVV10": 4.69, "optB88-vdW": 4.86, "BEEF-vdW": 4.77}, "tilt_of_each_tail_degrees": [34, 34], "thickness_Å": 5.9, "each_molecule's_bonds_to_the_face_Å": ["O–Cu 2.02, O–Cu 2.05, O–Cu 2.16", "O–Cu 2.02, O–Cu 2.05, O–Cu 2.15"], "packings_relaxed_with_the_potential": 78, "DFT's_other_packings_above_it_eV_per_molecule": [0.03, 0.06]}], "between_the_densities": {"molecules_per_nm²_with_the_lowest_energy_per_molecule": {"rev-vdW-DF2": 4.51, "r²SCAN+rVV10": 3.94, "optB88-vdW": 5.26, "BEEF-vdW": 4.51}, "one_density_is_within_0.05_eV_of_the_lowest_in_every_method": true, "energy_of_each_added_molecule_eV": {"from 3.94 to 4.51 per nm²": {"rev-vdW-DF2": -1.3, "r²SCAN+rVV10": -1.5, "optB88-vdW": -1.5, "BEEF-vdW": -1.2}, "from 4.51 to 5.26 per nm²": {"rev-vdW-DF2": -1.1, "r²SCAN+rVV10": -1.6, "optB88-vdW": -1.5, "BEEF-vdW": 0.3}}, "note": "An added molecule's energy is a small difference between two layers, which magnifies their errors several times."}, "structure_of_one_layer": {"molecules_per_nm²": 4.51, "cell_Å": [[-7.552, 2.518, 0.0], [-2.518, -5.035, 0.0], [0.0, 0.0, 30.0]], "atoms_Å": ["Cu -6.29 -1.26 1.00 held", "Cu -5.04 0.00 2.78 held", "Cu -3.79 1.24 4.64", "Cu -5.03 -2.52 6.38", "Cu -6.29 1.26 1.00 held", "Cu -7.55 -2.52 2.78 held", "Cu -6.30 -1.26 4.65", "Cu -5.06 -0.05 6.51", "Cu -3.78 -1.26 1.00 held", "Cu -2.52 0.00 2.78 held", "Cu -3.77 -3.78 4.65", "Cu -2.55 -2.48 6.43", "Cu -3.78 1.26 1.00 held", "Cu -5.04 -2.52 2.78 held", "Cu -3.76 -1.25 4.64", "Cu -2.50 0.05 6.52", "Cu -1.26 -1.26 1.00 held", "Cu 0.00 0.00 2.78 held", "Cu -8.81 -1.26 4.60", "Cu -7.57 -0.00 6.42", "Cu -3.78 -3.78 1.00 held", "Cu -2.52 -2.52 2.78 held", "Cu -1.26 -1.22 4.65", "Cu 0.02 0.00 6.42", "Cu -8.81 -1.26 1.00 held", "Cu -7.55 0.00 2.78 held", "Cu -6.29 1.22 4.64", "Cu -7.52 -2.55 6.43", "O -2.68 0.22 8.49", "C -3.79 -0.02 9.07", "O -4.90 -0.25 8.49", "C -3.79 -0.03 10.57", "C -2.78 0.64 11.28", "C -2.80 0.64 12.67", "C -3.79 -0.06 13.36", "C -4.79 -0.74 12.66", "C -4.80 -0.72 11.26", "H -2.00 1.17 10.73", "H -2.02 1.18 13.22", "H -3.79 -0.07 14.46", "H -5.57 -1.29 13.19", "H -5.58 -1.23 10.70", "O -8.81 -0.13 8.13", "C -8.81 -1.26 8.74", "O -8.83 -2.39 8.13", "C -8.80 -1.26 10.22", "C -8.78 -2.48 10.92", "C -8.76 -2.48 12.31", "C -8.77 -1.27 13.01", "C -8.79 -0.05 12.31", "C -8.80 -0.05 10.92", "H -8.78 -3.42 10.35", "H -8.74 -3.43 12.85", "H -8.76 -1.27 14.10", "H -8.80 0.89 12.85", "H -8.81 0.89 10.36"]}, "run_times": ["rev-vdW-DF2 relaxation of a molecule in VASP, with the learned potential PET-MAD-S choosing the steps (15 atoms): 346 s on 32 vCPUs (AMD EPYC).", "single points of a molecule in VASP, in rev-vdW-DF2, optB88-vdW, BEEF-vdW (15 atoms): 244 s on 32 vCPUs (AMD EPYC).", "single points of a molecule in VASP, in r²SCAN+rVV10 (15 atoms): 182 s on 32 vCPUs (AMD EPYC).", "rev-vdW-DF2 relaxation of a molecule in VASP, with the learned potential PET-MAD-S choosing the steps (2 atoms): 160 s on 8 vCPUs (AMD EPYC).", "single points of a molecule in VASP, in rev-vdW-DF2, optB88-vdW, BEEF-vdW (2 atoms): 206 s on 8 vCPUs (AMD EPYC).", "single points of a molecule in VASP, in r²SCAN+rVV10 (2 atoms): 183 s on 8 vCPUs (AMD EPYC).", "search over packings with the learned potential PET-MAD-S and D3, 3 runs (52 to 60 atoms): 239 to 389 s each on 32 vCPUs (AMD EPYC).", "rev-vdW-DF2 relaxation in VASP, with the learned potential PET-MAD-S choosing the steps, 9 runs (52 to 60 atoms): 967 to 2,840 s each on 32 vCPUs (AMD EPYC, Intel Xeon).", "rev-vdW-DF2 relaxation in VASP, with the learned potential PET-MAD-S choosing the steps, 9 runs (24 to 32 atoms): 678 to 1,709 s each on 16 vCPUs (AMD EPYC, Intel Xeon).", "single points in VASP, in rev-vdW-DF2, optB88-vdW, BEEF-vdW, 6 runs (52 to 60 atoms): 1,302 to 2,547 s each on 32 vCPUs (AMD EPYC, Intel Xeon).", "single points in VASP, in rev-vdW-DF2, optB88-vdW, BEEF-vdW, 6 runs (24 to 32 atoms): 1,375 to 3,294 s each on 16 vCPUs (AMD EPYC).", "single points in VASP, in r²SCAN+rVV10, 6 runs (24 to 60 atoms): 797 to 2,061 s each on 32 vCPUs (AMD EPYC, Intel Xeon).", "single points in VASP, in rev-vdW-DF2, with spin, 3 runs (52 to 60 atoms): 454 to 647 s each on 32 vCPUs (AMD EPYC, Intel Xeon)."]}